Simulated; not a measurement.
{"material": "P6₃mc CdSe(10-10) on I4/mmm Ba₂ZrO₄(001)", "family": "junctions of semiconductors and insulators", "design": {"substrate": "Ba2ZrO4", "film": "CdSe", "fit": 1}, "method": "One abrupt interface between two stoichiometric slabs in vacuum, at 0 K, with the film strained to the substrate. Indices are on the axes of each space group's standard setting. Each crystal was relaxed beforehand in r²SCAN+rVV10 in VASP. The learned potential PET-MAD ranked its faces and endings, and with D3 chose the arrangement, and but for magnetic metals and some other magnets set the film's thinning and inner displacements and each slab's far face, which DFT holds as they are. r²SCAN+rVV10 in our DFT code (PAW, 480 eV, dipole correction) relaxed up to 6 Å on each side of the interface, and the same atoms of each slab alone, for up to three pairs of endings. The values are those of the pair with the highest work of separation less the cost of its two cuts, which is the potential's less what the bare slabs gain in DFT. Band edges are those of the unstrained bulk crystals in HSE06, plus any spin–orbit shift from r²SCAN in VASP, lined up by the atoms' potentials in each slab's middle, and followed to the interface along any field there.", "check_against_measurements": {"summary": "The valence offsets were compared with published measurements on 103 pairs, whatever face was measured, and the conduction offsets on 40, many of them derived from measured gaps. They were 0.91 and 0.93 eV off (root mean square). Half of the valence offsets were within 0.38 eV, but 19 missed by over 1 eV, and the worst by 3.9 eV. Sorted afterwards, those with a face that is said to be made neutral by a partly filled plane, or with a warning of a field, did no better than predicting no change, and those with a gap of over 6 eV were about 1.2 eV off. The work and the dipole are unchecked. About a fifth of the library was added after this comparison: most of its magnets, ordered alloys and semimetals, every crystal of over 24 atoms, and those with Pr, Nd or a noble gas.", "properties": {"valence offset": {"bar": "missed, with a mean error in a change of 0.92 eV, against a bar of 0.35 and 1.76 for predicting no change", "least_change_taken_as_resolved": "0.95 eV"}, "conduction offset": {"bar": "missed, with a mean error in a change of 0.70 eV, against a bar of 0.35 and 1.42 for predicting no change", "least_change_taken_as_resolved": "0.95 eV"}}}, "known_limit": "Our DFT code often warns that a k-mesh, which is shifted off Γ, lacks the crystal's symmetry. For 107 bulk crystals with that warning, the HSE06 gaps were within 0.1 eV of VASP's. Its effect on the slabs is untested.", "warnings": ["Nothing tests how far the two crystals would react in time, or whether this interface could be grown. Other faces, endings or oxygen contents can give very different values."], "substrate": {"formula": "Ba2ZrO4", "space_group": "I4/mmm", "lattice_lengths_A": [4.182, 4.182, 13.431], "face": "(001)", "cells_in_the_ending": 1, "outer_planes_before_relaxing": "BaO, ZrO₂ at 2.1 Å", "on_the_relaxed_bare_face": "each element's outermost atom lies at a depth of 0.0 Å for O, 0.1 Å for Ba and 2.1 Å for Zr", "hse06_gap_eV": 4.61, "r2scan_rvv10_gap_without_spin_orbit_coupling_eV": 3.61, "spin_orbit_coupling_included": true, "bare_ionisation_energy_eV": 4.77, "bare_electron_affinity_eV": 0.16}, "film": {"formula": "CdSe", "space_group": "P6_3mc", "lattice_lengths_A": [4.328, 4.328, 7.049], "face": "(10-10)", "cells_in_the_ending": 1, "outer_planes_before_relaxing": "CdSe, CdSe at 1.2 Å", "on_the_relaxed_bare_face": "each element's outermost atom lies at a depth of 0.0 Å for Se and 0.9 Å for Cd", "note": "The lattice lengths are the unstrained crystal's, and the bare levels the strained film's.", "hse06_gap_eV": 1.46, "r2scan_rvv10_gap_without_spin_orbit_coupling_eV": 1.08, "spin_orbit_coupling_included": true, "bare_ionisation_energy_eV": 6.21, "bare_electron_affinity_eV": 4.75}, "fit": "3 cells of CdSe(10-10) on 5 of Ba₂ZrO₄(001), with [1-210] along [010], in 87.4 Å² and 177 atoms; the film is strained by −1.1% and −3.4% in the plane and +2.5% along its normal", "values": {"valence_offset_eV": 1.19, "conduction_offset_eV": -1.96, "work_of_separation_J_per_m2": 0.68, "shortest_distance_across_A": 2.19, "interface_dipole_eV": 2.63, "alignment": "straddling (type I), with the lower conduction edge in CdSe and the higher valence edge in CdSe"}, "standard_errors": {}, "definitions": {"valence_offset_eV": "The film's valence edge less the substrate's.", "conduction_offset_eV": "The film's conduction edge less the substrate's.", "work_of_separation_J_per_m2": "The energy to part the interface into two relaxed slabs, with the film still strained.", "shortest_distance_across_A": "The shortest distance between an atom of the substrate and one of the film.", "interface_dipole_eV": "How far joining raises the film's levels against the substrate's, from where a common vacuum level puts them."}, "search": ["the learned potential PET-MAD, with D3's dispersion, relaxed 32 placings, and has a work of separation of 0.74 J/m² for this one", "Ba₂ZrO₄ ends, before relaxing and in one cell of its face, in BaO, ZrO₂ at 2.1 Å", "CdSe ends, before relaxing and in one cell of its face, in CdSe, CdSe at 1.2 Å"], "other_endings": [], "bonding": "shortest distance across 2.19 Å (Cd–O, the film's atom first); contacts within 1.17 times their covalent radii and 0.7 Å of both atoms' shortest: Cd–O 3.4 per nm² at 2.19–2.24 Å, Se–Ba 9.2 per nm² at 3.37–3.74 Å, Cd–Ba 1.1 per nm² at 4.13 Å", "structure": {"cell_A": [[4.182, 0.0, 0.0], [0.0, 20.908, 0.0], [0.0, 0.0, 53.76]], "symbols": "O Ba Zr O O Ba O O Ba Zr O O Ba O O Ba Zr O O Ba O O Ba Zr O O Ba O O Ba Zr O O Ba O O Ba Zr O O Ba O O Ba Zr O O Ba O O Ba Zr O O Ba O O Ba Zr O O Ba O O Ba Zr O O Ba O O Ba Zr O O Ba O O Ba Zr O O Ba O O Ba Zr O O Ba O O Ba Zr O O Ba O O Ba Zr O O Ba O Cd Se Cd Se Cd Se Cd Se Cd Se Cd Se Cd Se Cd Se Cd Se Cd Se Cd Se Cd Se Cd Se Cd Se Cd Se Cd Se Cd Se Cd Se Cd Se Cd Se Cd Se Cd Se Cd Se Cd Se Cd Se Cd Se Cd Se Cd Se Cd Se Cd Se Cd Se Cd Se Cd Se Cd Se Cd Se Cd Se", "substrate_atoms": 105, "positions_from_the_learned_potential_A": [[4.17, 0.0, 6.5], [2.09, 2.09, 6.62], [4.18, 0.0, 8.57], [2.09, 20.91, 8.57], [4.18, 2.09, 8.57], [2.09, 2.09, 10.57], [4.18, 0.01, 10.72], [2.09, 2.09, 13.18], [0.0, 0.0, 13.32], [2.09, 2.09, 15.3], [0.0, 2.09, 15.3], [2.09, 0.0, 15.3], [0.0, 0.0, 17.28], [2.09, 2.09, 17.42], [4.18, 20.8, 20.04], [2.09, 2.07, 20.04], [4.18, 0.02, 22.15], [2.09, 20.86, 22.19], [0.01, 2.09, 22.02], [2.07, 2.35, 24.07], [4.18, 0.26, 24.29], [4.17, 4.19, 6.5], [2.09, 6.28, 6.62], [4.18, 4.18, 8.57], [2.09, 4.18, 8.57], [4.18, 6.27, 8.57], [2.09, 6.27, 10.57], [4.18, 4.19, 10.72], [2.09, 6.27, 13.18], [0.0, 4.18, 13.32], [2.09, 6.27, 15.3], [0.0, 6.27, 15.3], [2.09, 4.18, 15.3], [0.0, 4.18, 17.28], [2.09, 6.27, 17.42], [0.03, 4.08, 19.76], [2.09, 6.31, 20.0], [0.01, 4.21, 21.89], [2.11, 4.16, 21.86], [4.18, 6.3, 21.74], [2.12, 6.17, 24.08], [0.06, 4.45, 23.85], [4.17, 8.37, 6.5], [2.09, 10.46, 6.62], [4.18, 8.37, 8.57], [2.09, 8.36, 8.57], [4.18, 10.46, 8.57], [2.09, 10.45, 10.57], [4.18, 8.37, 10.72], [2.09, 10.45, 13.18], [0.0, 8.36, 13.32], [2.09, 10.45, 15.3], [0.0, 10.45, 15.3], [2.09, 8.36, 15.3], [0.0, 8.36, 17.28], [2.09, 10.45, 17.42], [0.0, 8.47, 19.92], [2.1, 10.42, 20.01], [0.0, 8.34, 22.06], [2.09, 8.36, 22.11], [4.18, 10.43, 22.13], [2.09, 10.57, 24.02], [0.01, 8.13, 24.2], [4.17, 12.55, 6.5], [2.09, 14.64, 6.62], [4.18, 12.55, 8.57], [2.09, 12.54, 8.57], [4.18, 14.64, 8.57], [2.09, 14.64, 10.57], [4.18, 12.55, 10.72], [2.09, 14.64, 13.18], [0.0, 12.54, 13.32], [2.09, 14.64, 15.3], [0.0, 14.64, 15.3], [2.09, 12.54, 15.3], [0.0, 12.54, 17.28], [2.09, 14.64, 17.42], [0.0, 12.44, 19.79], [2.09, 14.65, 20.02], [0.0, 12.52, 21.92], [2.09, 12.51, 21.89], [4.18, 14.63, 21.76], [2.09, 14.41, 23.97], [0.01, 12.71, 23.92], [4.17, 16.73, 6.5], [2.09, 18.82, 6.62], [4.18, 16.73, 8.57], [2.09, 16.72, 8.57], [4.18, 18.82, 8.57], [2.09, 18.82, 10.57], [4.18, 16.73, 10.72], [2.09, 18.82, 13.18], [0.0, 16.73, 13.32], [2.09, 18.82, 15.3], [0.0, 18.82, 15.3], [2.09, 16.73, 15.3], [0.0, 16.73, 17.28], [2.09, 18.82, 17.42], [0.0, 16.9, 20.0], [2.09, 18.8, 20.12], [4.18, 16.68, 22.13], [2.09, 16.73, 22.15], [4.18, 18.8, 22.41], [2.08, 18.85, 24.18], [0.0, 16.22, 24.2], [4.16, 5.27, 46.34], [4.16, 7.61, 47.26], [2.07, 8.22, 45.81], [2.07, 10.91, 45.6], [2.07, 4.8, 43.09], [2.07, 7.43, 43.25], [4.16, 8.22, 41.86], [4.16, 10.86, 41.81], [4.16, 4.74, 39.31], [4.16, 7.38, 39.36], [2.07, 8.22, 38.02], [2.07, 10.86, 37.97], [2.07, 4.74, 35.47], [2.07, 7.38, 35.52], [4.16, 8.22, 34.17], [4.16, 10.86, 34.13], [4.16, 4.74, 31.63], [4.16, 7.38, 31.67], [2.07, 8.11, 30.19], [2.07, 10.81, 30.3], [2.01, 4.41, 27.76], [2.08, 7.14, 27.63], [4.18, 8.28, 26.43], [4.16, 10.89, 26.61], [4.16, 19.21, 46.34], [4.16, 0.64, 47.26], [2.07, 1.25, 45.81], [2.07, 3.94, 45.6], [2.07, 18.74, 43.09], [2.07, 0.46, 43.25], [4.16, 1.26, 41.86], [4.16, 3.89, 41.81], [4.16, 18.68, 39.31], [4.16, 0.41, 39.36], [2.07, 1.26, 38.02], [2.07, 3.89, 37.97], [2.07, 18.68, 35.47], [2.07, 0.41, 35.52], [4.16, 1.26, 34.17], [4.16, 3.89, 34.13], [4.16, 18.68, 31.63], [4.16, 0.41, 31.67], [2.07, 1.37, 30.44], [2.07, 3.96, 30.34], [2.07, 18.8, 28.3], [2.07, 0.46, 27.97], [4.16, 0.63, 26.44], [4.11, 3.39, 26.63], [4.16, 12.24, 46.34], [4.16, 14.58, 47.26], [2.07, 15.19, 45.81], [2.07, 17.88, 45.6], [2.07, 11.77, 43.09], [2.07, 14.4, 43.25], [4.16, 15.19, 41.86], [4.16, 17.83, 41.81], [4.16, 11.71, 39.31], [4.16, 14.35, 39.36], [2.07, 15.19, 38.02], [2.07, 17.83, 37.97], [2.07, 11.71, 35.47], [2.07, 14.35, 35.52], [4.16, 15.19, 34.17], [4.16, 17.83, 34.13], [4.16, 11.71, 31.63], [4.16, 14.35, 31.67], [2.07, 14.98, 30.18], [2.07, 17.61, 30.52], [2.07, 11.8, 27.89], [2.08, 14.53, 27.51], [4.18, 15.86, 26.43], [4.16, 18.4, 26.75]], "relaxed_positions_A": [[4.17, 0.0, 6.5], [2.09, 2.09, 6.62], [4.18, 0.0, 8.57], [2.09, 20.91, 8.57], [4.18, 2.09, 8.57], [2.09, 2.09, 10.57], [4.18, 0.01, 10.72], [2.09, 2.09, 13.18], [0.0, 0.0, 13.32], [2.09, 2.09, 15.3], [0.0, 2.09, 15.3], [2.09, 0.0, 15.3], [0.0, 0.0, 17.28], [2.09, 2.09, 17.42], [4.18, 20.8, 20.05], [2.09, 2.07, 20.04], [4.18, 0.02, 22.15], [2.09, 20.88, 22.2], [0.0, 2.09, 22.03], [2.07, 2.34, 24.05], [4.18, 0.25, 24.31], [4.17, 4.19, 6.5], [2.09, 6.28, 6.62], [4.18, 4.18, 8.57], [2.09, 4.18, 8.57], [4.18, 6.27, 8.57], [2.09, 6.27, 10.57], [4.18, 4.19, 10.72], [2.09, 6.27, 13.18], [0.0, 4.18, 13.32], [2.09, 6.27, 15.3], [0.0, 6.27, 15.3], [2.09, 4.18, 15.3], [0.0, 4.18, 17.28], [2.09, 6.27, 17.42], [0.03, 4.09, 19.77], [2.09, 6.31, 20.0], [0.0, 4.21, 21.89], [2.1, 4.16, 21.88], [4.18, 6.3, 21.79], [2.11, 6.16, 24.05], [0.04, 4.42, 23.86], [4.17, 8.37, 6.5], [2.09, 10.46, 6.62], [4.18, 8.37, 8.57], [2.09, 8.36, 8.57], [4.18, 10.46, 8.57], [2.09, 10.45, 10.57], [4.18, 8.37, 10.72], [2.09, 10.45, 13.18], [0.0, 8.36, 13.32], [2.09, 10.45, 15.3], [0.0, 10.45, 15.3], [2.09, 8.36, 15.3], [0.0, 8.36, 17.28], [2.09, 10.45, 17.42], [0.0, 8.45, 19.93], [2.09, 10.42, 20.01], [0.0, 8.34, 22.05], [2.09, 8.36, 22.12], [4.18, 10.43, 22.11], [2.08, 10.56, 24.02], [0.01, 8.14, 24.21], [4.17, 12.55, 6.5], [2.09, 14.64, 6.62], [4.18, 12.55, 8.57], [2.09, 12.54, 8.57], [4.18, 14.64, 8.57], [2.09, 14.64, 10.57], [4.18, 12.55, 10.72], [2.09, 14.64, 13.18], [0.0, 12.54, 13.32], [2.09, 14.64, 15.3], [0.0, 14.64, 15.3], [2.09, 12.54, 15.3], [0.0, 12.54, 17.28], [2.09, 14.64, 17.42], [0.0, 12.45, 19.8], [2.09, 14.65, 20.02], [-0.0, 12.52, 21.92], [2.09, 12.52, 21.91], [4.18, 14.63, 21.79], [2.09, 14.41, 23.97], [0.0, 12.69, 23.93], [4.17, 16.73, 6.5], [2.09, 18.82, 6.62], [4.18, 16.73, 8.57], [2.09, 16.72, 8.57], [4.18, 18.82, 8.57], [2.09, 18.82, 10.57], [4.18, 16.73, 10.72], [2.09, 18.82, 13.18], [0.0, 16.73, 13.32], [2.09, 18.82, 15.3], [0.0, 18.82, 15.3], [2.09, 16.73, 15.3], [0.0, 16.73, 17.28], [2.09, 18.82, 17.42], [-0.0, 16.89, 20.01], [2.09, 18.8, 20.13], [4.18, 16.68, 22.13], [2.09, 16.75, 22.16], [4.18, 18.8, 22.39], [2.08, 18.86, 24.17], [0.0, 16.21, 24.22], [4.16, 5.3, 46.36], [4.16, 7.63, 47.28], [2.07, 8.25, 45.84], [2.07, 10.93, 45.62], [2.07, 4.83, 43.12], [2.07, 7.45, 43.27], [4.16, 8.25, 41.88], [4.16, 10.88, 41.84], [4.16, 4.77, 39.34], [4.16, 7.4, 39.38], [2.07, 8.25, 38.04], [2.07, 10.88, 37.99], [2.07, 4.77, 35.49], [2.07, 7.4, 35.54], [4.16, 8.25, 34.2], [4.16, 10.88, 34.15], [4.16, 4.77, 31.65], [4.16, 7.4, 31.7], [2.07, 8.14, 30.21], [2.07, 10.83, 30.34], [2.03, 4.43, 27.79], [2.08, 7.16, 27.66], [4.18, 8.26, 26.43], [4.17, 10.86, 26.65], [4.16, 19.24, 46.36], [4.16, 0.66, 47.28], [2.07, 1.28, 45.84], [2.07, 3.96, 45.62], [2.07, 18.77, 43.12], [2.07, 0.48, 43.27], [4.16, 1.28, 41.88], [4.16, 3.91, 41.84], [4.16, 18.7, 39.34], [4.16, 0.43, 39.38], [2.07, 1.28, 38.04], [2.07, 3.91, 37.99], [2.07, 18.7, 35.49], [2.07, 0.43, 35.54], [4.16, 1.28, 34.2], [4.16, 3.91, 34.15], [4.16, 18.7, 31.65], [4.16, 0.43, 31.7], [2.07, 1.39, 30.43], [2.07, 3.97, 30.38], [2.07, 18.76, 28.3], [2.07, 0.43, 28.0], [4.16, 0.66, 26.46], [4.12, 3.4, 26.69], [4.16, 12.27, 46.36], [4.16, 14.6, 47.28], [2.07, 15.22, 45.84], [2.07, 17.9, 45.62], [2.07, 11.8, 43.12], [2.07, 14.42, 43.27], [4.16, 15.22, 41.88], [4.16, 17.85, 41.84], [4.16, 11.74, 39.34], [4.16, 14.37, 39.38], [2.07, 15.22, 38.04], [2.07, 17.85, 37.99], [2.07, 11.74, 35.49], [2.07, 14.37, 35.54], [4.16, 15.22, 34.2], [4.16, 17.85, 34.15], [4.16, 11.74, 31.65], [4.16, 14.37, 31.7], [2.07, 15.01, 30.2], [2.07, 17.63, 30.56], [2.08, 11.8, 27.9], [2.08, 14.52, 27.54], [4.18, 15.83, 26.42], [4.16, 18.37, 26.77]], "largest_force_eV_per_A": 0.019}, "run_times": ["structure search with the learned potential PET-MAD and D3 (177 atoms): 276 s on 16 vCPUs (AMD EPYC).", "r²SCAN+rVV10 potentials and edges of a bulk crystal in our DFT code, 2 runs (4 to 7 atoms): 6 to 8 s each on 16 vCPUs (AMD EPYC).", "HSE06 band edges of a bulk crystal in our DFT code, 2 runs (4 to 7 atoms): 9 to 26 s each on 16 vCPUs (AMD EPYC, Intel Xeon).", "r²SCAN+rVV10 relaxation of a slab in our DFT code, 3 runs (72 to 177 atoms): 76 to 1,960 s each on 16 vCPUs (AMD EPYC).", "r²SCAN+rVV10 single point of a slab in our DFT code, 3 runs (72 to 177 atoms): 68 to 719 s each on 16 vCPUs (AMD EPYC)."]}